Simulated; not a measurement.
{"formula": "La4NiTe3", "space_group": "Cmmm", "property": "plasma frequency and Fermi velocity", "method": {"name": "r²SCAN+rVV10", "program": "The DFT code and BoltzTraP2 26.3.1", "known_error": "In our tests on 28 metals, its plasma frequencies missed the measured ones by 13% in the median and were mostly too high, most of all in the magnets Fe and FeSn, at 1.7 and 2.6 times the measured."}, "notes": ["BoltzTraP2 interpolated the bands from 904 irreducible k-points. The sums over the Fermi surface are at 300 K, without spin–orbit coupling. The plasma frequency is Drude's, unscreened. All electrons are taken to have one mean free path λ, which isn't calculated. Correlations that make electrons heavier are left out."], "values": {"plasma_frequency_eV": 2.28, "rms_fermi_velocity_1e5_m_per_s": 3.02, "resistivity_times_mean_free_path_1e-16_ohm_m2": 31.2, "lowest_plasma_frequency_eV": 1.46, "highest_plasma_frequency_eV": 2.63, "resistivity_times_mean_free_path_along_best_axis_1e-16_ohm_m2": 24.3, "resistivity_times_mean_free_path_along_worst_axis_1e-16_ohm_m2": 66.8}, "structure": {"cell": {"a": 9.208, "b": 12.888, "c": 4.322}, "sites": [["La", "4g", 0.2902, 0, 0], ["La", "4j", 0, 0.2556, 0.5], ["Ni", "2c", 0.5, 0, 0.5], ["Te", "2d", 0, 0, 0.5], ["Te", "4e", 0.25, 0.25, 0]], "relaxed_in": "r²SCAN+rVV10", "starting_structure": "a guess, made by putting other elements into a known structure and scaling its cell"}, "ground_state": {"method": "r²SCAN+rVV10", "program": "dft", "energy_above_hull_meV_per_atom": 66, "magnetic_order": "none"}, "notes_on_the_results": {"notes": ["The plasma frequency is 2.63 eV along a, 2.55 along c and 1.46 along b, with a root mean square of 2.28. On their own k-mesh, these sums have 0.70 states per eV and atom at the Fermi level.", "The resistivity times λ is 24.3 × 10⁻¹⁶ Ω m² along a, 24.9 along c and 66.8 along b, with a harmonic mean of 31.2."]}, "run_times": {"this_property": ["r²SCAN+rVV10 single point with band energies, 7 runs (8 atoms, 180 k-points): from 11 s (bands at 58 k-points) to 37 s (bands at 904 k-points) on 16 vCPUs (AMD EPYC), summing to 2.8 min.", "BoltzTraP2, band interpolation and Boltzmann transport, 4 runs (8 atoms, 5 bands): from 2 s (58 irreducible k-points) to 6 s (904 irreducible k-points) on 4 vCPUs (AMD EPYC), summing to 15 s.", "Together these used 45 vCPU-minutes."]}}